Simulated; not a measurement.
{"material": "amorphous Si₅₈Y₃₇Ti₅ oxynitride with 12% N", "family": "silicate, aluminate and oxynitride glasses", "design": {"Al": 0, "Mg": 0, "Sr": 0, "La": 0, "Y": 37, "Sc": 0, "Ta": 0, "Ti": 5, "nitrogen": 12}, "nominal_atomic_percent": {"Si": 21.38, "Y": 13.64, "Ti": 1.84, "O": 55.55, "N": 7.58}, "method": "One small cell of this glass, which a learned potential quenched from the melt. r²SCAN in the DFT code relaxed the atoms without spin, in a cell whose volume the potential had set, and HSE06 was run on the result. A gap lies between a cell's highest filled and lowest empty levels at Γ, so tail and defect states count. The formation energy is from the elements' crystals and O₂ and N₂ molecules, with no correction. The quench is many orders of magnitude faster than any real melt's, and the glass has no hydrogen or pores, so a deposited film may be denser or lighter. This composition may crystallise, unmix or lose nitrogen when it is really melted.", "check_against_measurements": "None of these values has been checked against measurements.", "atoms_in_the_cell": {"N": 6, "O": 44, "Si": 17, "Ti": 2, "Y": 10}, "shows_crystalline_order": false, "formation_energy_ev_per_atom": -2.987, "r2scan_gap_ev": 2.944, "hse06_gap_ev": 4.087, "relaxation": {"converged": true, "steps": 7, "energy_change_ev": -0.117, "largest_force_left_ev_per_angstrom": 0.054}, "structure_from_the_learned_potential": {"cubic_cell_side_angstrom": 10.191, "positions_angstrom": {"N": [[3.767, 7.135, 8.833], [8.21, 0.369, 4.618], [10.15, 0.28, 8.59], [9.58, 3.949, 4.523], [7.599, 5.297, 2.885], [5.601, 1.458, 5.03]], "O": [[0.511, 6.785, 0.618], [8.347, 2.022, 10.106], [7.908, 8.136, 7.584], [3.514, 8.164, 4.977], [8.998, 5.437, 8.13], [9.1, 2.692, 7.777], [7.61, 9.592, 9.645], [2.969, 0.434, 2.53], [1.92, 4.805, 5.419], [5.536, 6.669, 4.057], [2.675, 2.721, 3.821], [0.101, 6.414, 5.944], [7.924, 7.541, 1.215], [8.732, 0.213, 1.82], [3.865, 3.317, 6.211], [5.722, 6.48, 0.681], [0.751, 8.0, 8.183], [2.729, 9.697, 8.133], [3.095, 2.614, 0.556], [2.531, 8.101, 2.171], [6.052, 8.946, 5.402], [5.942, 4.117, 4.819], [3.9, 9.358, 0.27], [1.738, 4.807, 8.456], [4.38, 4.544, 9.671], [4.998, 3.673, 2.023], [5.195, 9.071, 2.978], [7.191, 0.386, 7.051], [0.352, 1.04, 3.639], [8.021, 2.629, 2.539], [0.947, 9.854, 6.144], [7.563, 5.973, 5.59], [5.425, 9.246, 8.452], [6.178, 5.826, 8.312], [1.571, 2.407, 6.385], [10.074, 8.751, 3.363], [2.709, 5.07, 1.453], [0.859, 6.146, 3.527], [6.047, 2.939, 7.322], [0.675, 2.602, 9.753], [7.953, 4.934, 0.317], [6.274, 1.003, 1.389], [1.25, 10.004, 0.809], [10.098, 3.974, 1.866]], "Si": [[0.416, 5.25, 4.81], [9.276, 10.144, 3.418], [5.029, 8.209, 4.359], [1.067, 9.553, 7.74], [2.484, 3.246, 5.321], [6.742, 0.251, 5.44], [2.673, 9.524, 1.36], [7.302, 6.029, 1.311], [3.868, 4.008, 0.969], [5.003, 6.082, 9.351], [3.913, 8.803, 8.855], [8.85, 4.007, 2.962], [7.043, 9.395, 8.143], [9.635, 1.78, 9.021], [7.792, 1.526, 1.386], [5.459, 2.928, 5.848], [6.644, 5.508, 4.324]], "Ti": [[8.633, 6.626, 6.865], [1.652, 6.482, 1.962]], "Y": [[9.705, 1.757, 5.808], [1.319, 2.119, 1.908], [6.17, 8.939, 1.061], [1.809, 9.304, 4.22], [2.633, 2.939, 8.463], [9.654, 8.775, 0.091], [0.027, 4.836, 9.905], [4.794, 1.728, 2.95], [7.327, 4.0, 8.553], [2.098, 6.492, 7.28]]}}, "structure_relaxed_by_dft": {"cubic_cell_side_angstrom": 10.191, "positions_angstrom": {"N": [[3.756, 7.113, 8.84], [8.19, 0.364, 4.62], [10.129, 0.256, 8.6], [9.587, 3.951, 4.492], [7.591, 5.301, 2.882], [5.605, 1.478, 5.039]], "O": [[0.51, 6.777, 0.635], [8.376, 2.032, 10.112], [7.915, 8.141, 7.582], [3.497, 8.133, 4.977], [8.996, 5.464, 8.094], [9.1, 2.696, 7.778], [7.615, 9.587, 9.649], [2.966, 0.414, 2.544], [1.92, 4.8, 5.403], [5.546, 6.676, 4.081], [2.701, 2.721, 3.821], [0.145, 6.449, 5.9], [7.905, 7.562, 1.261], [8.75, 0.233, 1.818], [3.865, 3.347, 6.216], [5.735, 6.481, 0.672], [0.724, 7.962, 8.165], [2.717, 9.636, 8.121], [3.097, 2.618, 0.548], [2.525, 8.092, 2.172], [6.017, 8.947, 5.438], [5.977, 4.146, 4.873], [3.885, 9.347, 0.281], [1.755, 4.817, 8.435], [4.406, 4.524, 9.68], [4.985, 3.678, 2.044], [5.2, 9.074, 3.002], [7.177, 0.388, 7.062], [0.337, 1.034, 3.655], [8.008, 2.644, 2.531], [0.933, 9.822, 6.158], [7.61, 6.007, 5.586], [5.43, 9.205, 8.486], [6.154, 5.818, 8.287], [1.578, 2.401, 6.377], [10.05, 8.751, 3.324], [2.702, 5.056, 1.426], [0.853, 6.127, 3.478], [6.035, 2.924, 7.351], [0.693, 2.613, 9.724], [7.968, 4.984, 0.298], [6.285, 1.011, 1.387], [1.26, 10.016, 0.808], [10.083, 3.982, 1.831]], "Si": [[0.429, 5.254, 4.787], [9.259, 10.141, 3.425], [5.016, 8.207, 4.379], [1.04, 9.522, 7.746], [2.492, 3.243, 5.324], [6.722, 0.245, 5.453], [2.667, 9.513, 1.374], [7.304, 6.044, 1.315], [3.88, 3.996, 0.973], [5.01, 6.071, 9.349], [3.903, 8.782, 8.866], [8.838, 4.024, 2.934], [7.045, 9.388, 8.147], [9.645, 1.782, 9.007], [7.804, 1.533, 1.38], [5.466, 2.94, 5.874], [6.662, 5.528, 4.341]], "Ti": [[8.679, 6.673, 6.847], [1.677, 6.467, 1.948]], "Y": [[9.682, 1.781, 5.779], [1.332, 2.119, 1.937], [6.148, 8.927, 1.064], [1.771, 9.287, 4.234], [2.639, 2.946, 8.458], [9.636, 8.786, 0.144], [0.014, 4.839, 9.892], [4.803, 1.706, 2.958], [7.315, 4.017, 8.549], [2.132, 6.503, 7.242]]}}, "run_times": ["a learned potential's quench at 7 K/ps in LAMMPS, 4 melts to a run, 4 runs (399 to 401 atoms): 3,886 to 4,923 s each on 4 vCPUs (AMD EPYC).", "a learned potential's quench of 6 small cells in LAMMPS (79 atoms): 286 s on 4 vCPUs (AMD EPYC).", "r²SCAN relaxation, 6 runs (79 to 81 atoms): 27 to 76 s each on 16 vCPUs (AMD EPYC).", "r²SCAN single point, 6 runs (79 to 81 atoms): 7 to 16 s each on 16 vCPUs (AMD EPYC, Intel Xeon).", "HSE06 single point, 6 runs (79 to 81 atoms): 13 to 26 s each on 16 vCPUs (AMD EPYC)."]}